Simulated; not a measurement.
{"material": "I-42m Cu₂CdGeSe₄(001) on P6₃/mmc WSe₂(0001)", "family": "junctions of semiconductors and insulators", "design": {"substrate": "WSe2", "film": "Cu2CdGeSe4", "fit": 1}, "method": "One abrupt interface between two stoichiometric slabs in vacuum, at 0 K, with the film strained to the substrate. Indices are on the axes of each space group's standard setting. Each crystal was relaxed beforehand in r²SCAN+rVV10 in VASP. The learned potential PET-MAD ranked its faces and endings, and with D3 chose the arrangement, and but for magnetic metals and some other magnets set the film's thinning and inner displacements and each slab's far face, which DFT holds as they are. r²SCAN+rVV10 in our DFT code (PAW, 480 eV, dipole correction) relaxed up to 6 Å on each side of the interface, and the same atoms of each slab alone, for up to three pairs of endings. The values are those of the pair with the highest work of separation less the cost of its two cuts, which is the potential's less what the bare slabs gain in DFT. Band edges are those of the unstrained bulk crystals in HSE06, plus any spin–orbit shift from r²SCAN in VASP, lined up by the atoms' potentials in each slab's middle, and followed to the interface along any field there.", "check_against_measurements": {"summary": "The valence offsets were compared with published measurements on 103 pairs, whatever face was measured, and the conduction offsets on 40, many of them derived from measured gaps. They were 0.91 and 0.93 eV off (root mean square). Half of the valence offsets were within 0.38 eV, but 19 missed by over 1 eV, and the worst by 3.9 eV. Sorted afterwards, those with a face that is said to be made neutral by a partly filled plane, or with a warning of a field, did no better than predicting no change, and those with a gap of over 6 eV were about 1.2 eV off. The work and the dipole are unchecked. About a fifth of the library was added after this comparison: most of its magnets, ordered alloys and semimetals, every crystal of over 24 atoms, and those with Pr, Nd or a noble gas.", "properties": {"valence offset": {"bar": "missed, with a mean error in a change of 0.92 eV, against a bar of 0.35 and 1.76 for predicting no change", "least_change_taken_as_resolved": "0.95 eV"}, "conduction offset": {"bar": "missed, with a mean error in a change of 0.70 eV, against a bar of 0.35 and 1.42 for predicting no change", "least_change_taken_as_resolved": "0.95 eV"}}}, "warnings": ["Nothing tests how far the two crystals would react in time, or whether this interface could be grown. Other faces, endings or oxygen contents can give very different values."], "caution": "Some of these results are doubtful; see the notes after them.", "substrate": {"formula": "WSe2", "space_group": "P6_3/mmc", "lattice_lengths_A": [3.299, 3.299, 13.083], "face": "(0001)", "cells_in_the_ending": 1, "outer_planes_before_relaxing": "Se, W at 1.7 Å", "on_the_relaxed_bare_face": "each element's outermost atom lies at a depth of 0.0 Å for Se and 1.7 Å for W", "hse06_gap_eV": 1.42, "r2scan_rvv10_gap_without_spin_orbit_coupling_eV": 1.12, "spin_orbit_coupling_included": true, "bare_ionisation_energy_eV": 5.12, "bare_electron_affinity_eV": 3.7}, "film": {"formula": "Cu2CdGeSe4", "space_group": "I-42m", "lattice_lengths_A": [5.754, 5.754, 11.037], "face": "(001)", "cells_in_the_ending": 1, "outer_planes_before_relaxing": "Cu, Se₂ at 1.3 Å, CdGe at 2.8 Å (the cut goes through a plane of Cu₂, and leaves it partly filled, with Cu)", "on_the_relaxed_bare_face": "each element's outermost atom lies at a depth of 0.0 Å for Cu, 0.1 Å for Se, 1.6 Å for Cd and 1.6 Å for Ge", "note": "The lattice lengths are the unstrained crystal's, and the bare levels the strained film's.", "hse06_gap_eV": 0.83, "r2scan_rvv10_gap_without_spin_orbit_coupling_eV": 0.17, "spin_orbit_coupling_included": true, "bare_ionisation_energy_eV": 5.26, "bare_electron_affinity_eV": 4.43}, "fit": "3 cells of Cu₂CdGeSe₄(001) on 10 of WSe₂(0001), with [010] along [1-100], in 94.3 Å² and 216 atoms; the film is strained by −0.7% and −4.4% in the plane and +3.6% along its normal", "values": {"valence_offset_eV": 0.21, "conduction_offset_eV": -0.37, "work_of_separation_J_per_m2": 0.33, "shortest_distance_across_A": 2.65, "interface_dipole_eV": 0.35, "alignment": "straddling (type I), with the lower conduction edge in Cu₂CdGeSe₄ and the higher valence edge in Cu₂CdGeSe₄"}, "standard_errors": {}, "definitions": {"valence_offset_eV": "The film's valence edge less the substrate's.", "conduction_offset_eV": "The film's conduction edge less the substrate's.", "work_of_separation_J_per_m2": "The energy to part the interface into two relaxed slabs, with the film still strained.", "shortest_distance_across_A": "The shortest distance between an atom of the substrate and one of the film.", "interface_dipole_eV": "How far joining raises the film's levels against the substrate's, from where a common vacuum level puts them."}, "search": ["the learned potential PET-MAD, with D3's dispersion, relaxed 32 placings, and has a work of separation of 0.41 J/m² for this one", "WSe₂ ends, before relaxing and in one cell of its face, in Se, W at 1.7 Å", "Cu₂CdGeSe₄ ends, before relaxing and in one cell of its face, in Cu, Se₂ at 1.3 Å, CdGe at 2.8 Å (the cut goes through a plane of Cu₂, and leaves it partly filled, with Cu)"], "other_endings": [], "bonding": "shortest distance across 2.65 Å (Cu–Se, the film's atom first); contacts within 1.17 times their covalent radii and 0.7 Å of both atoms' shortest: Cu–Se 2.1 per nm² at 2.65–2.66 Å", "structure": {"cell_A": [[0.0, 5.715, 0.0], [-16.497, 0.0, 0.0], [0.0, 0.0, 60.48]], "symbols": "Se W Se Se W Se Se W Se Se W Se Se W Se Se W Se Se W Se Se W Se Se W Se Se W Se Se W Se Se W Se Se W Se Se W Se Se W Se Se W Se Se W Se Se W Se Se W Se Se W Se Se W Se Se W Se Se W Se Se W Se Se W Se Se W Se Se W Se Se W Se Se W Se Se W Se Se W Se Se W Se Se W Se Se W Se Se W Se Se W Se Se W Se Se W Se Se W Se Se W Se Cu Se Se Cd Ge Se Se Cu Cu Se Se Cd Ge Se Se Cu Cu Se Se Cd Ge Se Se Cu Cu Se Se Cd Ge Se Se Cu Cu Se Se Cd Ge Se Se Cu Cu Se Se Cd Ge Se Se Cu Cu Se Se Cd Ge Se Se Cu Cu Se Se Cd Ge Se Se Cu Cu Se Se Cd Ge Se Se Cu Cu Se Se Cd Ge Se Se Cu Cu Se Se Cd Ge Se Se Cu Cu Se Se Cd Ge Se Se Cu", "substrate_atoms": 120, "positions_from_the_learned_potential_A": [[-11.54, 0.95, 6.94], [-13.19, 1.9, 8.61], [-11.54, 0.95, 10.27], [-13.2, 1.9, 13.58], [-11.55, 0.95, 15.25], [-13.2, 1.9, 16.92], [-11.55, 0.95, 20.13], [-13.2, 1.9, 21.79], [-11.55, 0.95, 23.46], [-13.22, 1.93, 26.77], [-11.57, 0.99, 28.43], [-13.22, 1.93, 30.09], [-13.19, 3.8, 6.94], [-14.84, 4.76, 8.61], [-13.19, 3.8, 10.27], [-14.85, 4.76, 13.58], [-13.2, 3.81, 15.25], [-14.85, 4.76, 16.92], [-13.2, 3.81, 20.13], [-14.85, 4.76, 21.79], [-13.2, 3.81, 23.46], [-14.87, 4.79, 26.77], [-13.21, 3.84, 28.43], [-14.86, 4.78, 30.1], [-8.24, 0.95, 6.94], [-9.89, 1.9, 8.61], [-8.24, 0.95, 10.27], [-9.9, 1.9, 13.58], [-8.25, 0.95, 15.25], [-9.9, 1.9, 16.92], [-8.25, 0.95, 20.13], [-9.9, 1.9, 21.79], [-8.25, 0.95, 23.46], [-9.92, 1.95, 26.77], [-8.27, 1.0, 28.43], [-9.92, 1.96, 30.08], [-9.89, 3.8, 6.94], [-11.54, 4.76, 8.61], [-9.89, 3.8, 10.27], [-11.55, 4.76, 13.58], [-9.9, 3.81, 15.25], [-11.55, 4.76, 16.92], [-9.9, 3.81, 20.13], [-11.55, 4.76, 21.79], [-9.9, 3.81, 23.46], [-11.57, 4.8, 26.76], [-9.92, 3.86, 28.43], [-11.57, 4.8, 30.1], [-4.94, 0.95, 6.94], [-6.59, 1.9, 8.61], [-4.95, 0.95, 10.27], [-6.6, 1.9, 13.58], [-4.95, 0.95, 15.25], [-6.6, 1.9, 16.92], [-4.95, 0.95, 20.13], [-6.6, 1.9, 21.79], [-4.95, 0.95, 23.46], [-6.62, 1.95, 26.77], [-4.97, 0.98, 28.43], [-6.61, 1.94, 30.09], [-6.59, 3.8, 6.94], [-8.24, 4.76, 8.61], [-6.59, 3.8, 10.27], [-8.25, 4.76, 13.58], [-6.6, 3.81, 15.25], [-8.25, 4.76, 16.92], [-6.6, 3.81, 20.13], [-8.25, 4.76, 21.79], [-6.6, 3.81, 23.46], [-8.26, 4.81, 26.77], [-6.62, 3.85, 28.44], [-8.28, 4.82, 30.09], [-1.64, 0.95, 6.94], [-3.3, 1.9, 8.61], [-1.65, 0.95, 10.27], [-3.3, 1.9, 13.58], [-1.65, 0.95, 15.25], [-3.3, 1.9, 16.92], [-1.65, 0.95, 20.13], [-3.3, 1.9, 21.79], [-1.65, 0.95, 23.46], [-3.32, 1.94, 26.77], [-1.67, 0.99, 28.43], [-3.32, 1.94, 30.09], [-3.29, 3.8, 6.94], [-4.95, 4.76, 8.61], [-3.3, 3.8, 10.27], [-4.95, 4.76, 13.58], [-3.3, 3.81, 15.25], [-4.95, 4.76, 16.92], [-3.3, 3.81, 20.13], [-4.95, 4.76, 21.79], [-3.3, 3.81, 23.46], [-4.97, 4.79, 26.77], [-3.32, 3.85, 28.43], [-4.97, 4.79, 30.1], [-14.84, 0.95, 6.94], [-16.49, 1.9, 8.61], [-14.84, 0.95, 10.27], [-0.0, 1.9, 13.58], [-14.85, 0.95, 15.25], [-0.0, 1.9, 16.92], [-14.85, 0.95, 20.13], [-0.0, 1.9, 21.79], [-14.85, 0.95, 23.46], [-0.02, 1.94, 26.77], [-14.87, 0.98, 28.44], [-0.03, 1.94, 30.09], [-16.49, 3.8, 6.94], [-1.65, 4.76, 8.61], [-16.49, 3.8, 10.27], [-1.65, 4.76, 13.58], [-0.0, 3.81, 15.25], [-1.65, 4.76, 16.92], [-0.0, 3.81, 20.13], [-1.65, 4.76, 21.79], [-0.0, 3.81, 23.46], [-1.67, 4.8, 26.77], [-0.03, 3.84, 28.44], [-1.68, 4.81, 30.1], [-11.54, 1.96, 53.54], [-7.44, 0.23, 53.49], [-10.14, 3.69, 53.49], [-8.8, 1.95, 52.01], [-11.54, 4.81, 51.92], [-7.33, 3.47, 50.4], [-10.26, 0.43, 50.4], [-8.8, 4.81, 49.07], [-6.05, 1.95, 49.1], [-10.08, 3.28, 47.77], [-7.52, 0.63, 47.77], [-11.55, 4.81, 46.22], [-8.8, 1.96, 46.23], [-10.07, 0.64, 44.69], [-7.52, 3.27, 44.69], [-11.55, 1.95, 43.35], [-8.8, 4.81, 43.39], [-7.33, 0.42, 42.05], [-10.26, 3.49, 42.05], [-8.8, 1.96, 40.5], [-11.55, 4.81, 40.51], [-7.32, 3.49, 38.97], [-10.27, 0.41, 38.97], [-8.8, 4.81, 37.63], [-6.04, 1.96, 37.65], [-10.07, 3.28, 36.34], [-7.51, 0.61, 36.34], [-11.54, 4.81, 34.78], [-8.8, 1.93, 34.83], [-10.16, 0.74, 33.28], [-7.41, 3.09, 33.28], [-8.71, 4.83, 32.56], [-6.04, 1.96, 53.54], [-1.94, 0.23, 53.49], [-4.64, 3.69, 53.49], [-3.3, 1.95, 52.01], [-6.05, 4.81, 51.92], [-1.83, 3.47, 50.4], [-4.76, 0.43, 50.4], [-3.3, 4.81, 49.07], [-0.55, 1.95, 49.1], [-4.58, 3.28, 47.77], [-2.02, 0.63, 47.77], [-6.05, 4.81, 46.22], [-3.3, 1.96, 46.23], [-4.57, 0.64, 44.69], [-2.02, 3.27, 44.69], [-6.05, 1.95, 43.35], [-3.3, 4.81, 43.39], [-1.83, 0.42, 42.05], [-4.77, 3.49, 42.05], [-3.3, 1.96, 40.5], [-6.05, 4.81, 40.51], [-1.82, 3.49, 38.97], [-4.77, 0.41, 38.97], [-3.3, 4.81, 37.64], [-0.55, 1.95, 37.65], [-4.58, 3.3, 36.34], [-2.01, 0.61, 36.34], [-6.05, 4.81, 34.72], [-3.29, 1.95, 34.84], [-4.7, 0.83, 33.27], [-1.9, 3.09, 33.27], [-3.31, 4.8, 32.92], [-0.54, 1.96, 53.54], [-12.94, 0.23, 53.49], [-15.64, 3.69, 53.49], [-14.3, 1.95, 52.01], [-0.55, 4.81, 51.92], [-12.83, 3.47, 50.4], [-15.76, 0.43, 50.4], [-14.29, 4.81, 49.07], [-11.55, 1.95, 49.1], [-15.58, 3.28, 47.77], [-13.01, 0.63, 47.77], [-0.55, 4.81, 46.22], [-14.3, 1.96, 46.23], [-15.57, 0.64, 44.69], [-13.02, 3.27, 44.69], [-0.55, 1.95, 43.35], [-14.3, 4.81, 43.39], [-12.83, 0.42, 42.05], [-15.76, 3.49, 42.05], [-14.3, 1.96, 40.5], [-0.55, 4.81, 40.51], [-12.82, 3.49, 38.97], [-15.77, 0.41, 38.97], [-14.29, 4.81, 37.63], [-11.54, 1.96, 37.66], [-15.58, 3.3, 36.34], [-13.01, 0.63, 36.34], [-0.53, 4.82, 34.72], [-14.28, 1.97, 34.83], [-15.68, 0.83, 33.28], [-12.93, 3.18, 33.28], [-14.4, 4.79, 32.55]], "relaxed_positions_A": [[-11.54, 0.95, 6.94], [-13.19, 1.9, 8.61], [-11.54, 0.95, 10.27], [-13.2, 1.9, 13.58], [-11.55, 0.95, 15.25], [-13.2, 1.9, 16.92], [-11.55, 0.95, 20.13], [-13.2, 1.9, 21.79], [-11.55, 0.95, 23.46], [-13.21, 1.93, 26.72], [-11.56, 0.98, 28.38], [-13.21, 1.91, 30.05], [-13.19, 3.8, 6.94], [-14.84, 4.76, 8.61], [-13.19, 3.8, 10.27], [-14.85, 4.76, 13.58], [-13.2, 3.81, 15.25], [-14.85, 4.76, 16.92], [-13.2, 3.81, 20.13], [-14.85, 4.76, 21.79], [-13.2, 3.81, 23.46], [-14.86, 4.78, 26.73], [-13.2, 3.83, 28.39], [-14.85, 4.78, 30.06], [-8.24, 0.95, 6.94], [-9.89, 1.9, 8.61], [-8.24, 0.95, 10.27], [-9.9, 1.9, 13.58], [-8.25, 0.95, 15.25], [-9.9, 1.9, 16.92], [-8.25, 0.95, 20.13], [-9.9, 1.9, 21.79], [-8.25, 0.95, 23.46], [-9.91, 1.94, 26.71], [-8.26, 0.99, 28.38], [-9.91, 1.95, 30.04], [-9.89, 3.8, 6.94], [-11.54, 4.76, 8.61], [-9.89, 3.8, 10.27], [-11.55, 4.76, 13.58], [-9.9, 3.81, 15.25], [-11.55, 4.76, 16.92], [-9.9, 3.81, 20.13], [-11.55, 4.76, 21.79], [-9.9, 3.81, 23.46], [-11.56, 4.79, 26.72], [-9.92, 3.85, 28.38], [-11.56, 4.79, 30.06], [-4.94, 0.95, 6.94], [-6.59, 1.9, 8.61], [-4.95, 0.95, 10.27], [-6.6, 1.9, 13.58], [-4.95, 0.95, 15.25], [-6.6, 1.9, 16.92], [-4.95, 0.95, 20.13], [-6.6, 1.9, 21.79], [-4.95, 0.95, 23.46], [-6.61, 1.94, 26.72], [-4.96, 0.97, 28.38], [-6.6, 1.92, 30.05], [-6.59, 3.8, 6.94], [-8.24, 4.76, 8.61], [-6.59, 3.8, 10.27], [-8.25, 4.76, 13.58], [-6.6, 3.81, 15.25], [-8.25, 4.76, 16.92], [-6.6, 3.81, 20.13], [-8.25, 4.76, 21.79], [-6.6, 3.81, 23.46], [-8.26, 4.79, 26.73], [-6.61, 3.83, 28.39], [-8.27, 4.81, 30.06], [-1.64, 0.95, 6.94], [-3.3, 1.9, 8.61], [-1.65, 0.95, 10.27], [-3.3, 1.9, 13.58], [-1.65, 0.95, 15.25], [-3.3, 1.9, 16.92], [-1.65, 0.95, 20.13], [-3.3, 1.9, 21.79], [-1.65, 0.95, 23.46], [-3.31, 1.93, 26.71], [-1.66, 0.98, 28.38], [-3.31, 1.93, 30.04], [-3.29, 3.8, 6.94], [-4.95, 4.76, 8.61], [-3.3, 3.8, 10.27], [-4.95, 4.76, 13.58], [-3.3, 3.81, 15.25], [-4.95, 4.76, 16.92], [-3.3, 3.81, 20.13], [-4.95, 4.76, 21.79], [-3.3, 3.81, 23.46], [-4.96, 4.78, 26.72], [-3.31, 3.84, 28.39], [-4.96, 4.78, 30.06], [-14.84, 0.95, 6.94], [-16.49, 1.9, 8.61], [-14.84, 0.95, 10.27], [0.0, 1.9, 13.58], [-14.85, 0.95, 15.25], [0.0, 1.9, 16.92], [-14.85, 0.95, 20.13], [0.0, 1.9, 21.79], [-14.85, 0.95, 23.46], [-0.01, 1.93, 26.71], [-14.86, 0.97, 28.39], [-0.02, 1.93, 30.05], [-16.49, 3.8, 6.94], [-1.65, 4.76, 8.61], [-16.49, 3.8, 10.27], [-1.65, 4.76, 13.58], [0.0, 3.81, 15.25], [-1.65, 4.76, 16.92], [0.0, 3.81, 20.13], [-1.65, 4.76, 21.79], [0.0, 3.81, 23.46], [-1.66, 4.79, 26.72], [-0.01, 3.83, 28.39], [-1.66, 4.8, 30.05], [-11.54, 1.96, 53.54], [-7.44, 0.23, 53.49], [-10.14, 3.7, 53.49], [-8.8, 1.96, 52.01], [-11.54, 4.82, 51.92], [-7.33, 3.48, 50.4], [-10.26, 0.44, 50.4], [-8.79, 4.82, 49.08], [-6.05, 1.96, 49.11], [-10.08, 3.28, 47.77], [-7.51, 0.64, 47.77], [-11.55, 4.82, 46.23], [-8.79, 1.96, 46.24], [-10.07, 0.64, 44.69], [-7.52, 3.28, 44.69], [-11.54, 1.96, 43.36], [-8.79, 4.82, 43.39], [-7.33, 0.43, 42.05], [-10.26, 3.49, 42.05], [-8.8, 1.96, 40.51], [-11.54, 4.82, 40.52], [-7.32, 3.5, 38.98], [-10.27, 0.42, 38.97], [-8.8, 4.81, 37.65], [-6.04, 1.96, 37.67], [-10.08, 3.29, 36.35], [-7.51, 0.62, 36.35], [-11.54, 4.82, 34.77], [-8.8, 1.95, 34.85], [-10.17, 0.77, 33.27], [-7.4, 3.08, 33.28], [-8.72, 4.83, 32.68], [-6.04, 1.96, 53.54], [-1.94, 0.23, 53.49], [-4.64, 3.7, 53.49], [-3.3, 1.96, 52.01], [-6.04, 4.82, 51.92], [-1.83, 3.48, 50.4], [-4.76, 0.44, 50.4], [-3.29, 4.82, 49.08], [-0.55, 1.96, 49.11], [-4.58, 3.28, 47.77], [-2.01, 0.64, 47.77], [-6.05, 4.82, 46.23], [-3.3, 1.96, 46.24], [-4.57, 0.64, 44.69], [-2.02, 3.28, 44.69], [-6.04, 1.96, 43.36], [-3.3, 4.82, 43.39], [-1.83, 0.43, 42.05], [-4.76, 3.49, 42.05], [-3.3, 1.96, 40.51], [-6.04, 4.82, 40.52], [-1.82, 3.5, 38.98], [-4.77, 0.42, 38.97], [-3.29, 4.82, 37.65], [-0.55, 1.96, 37.67], [-4.58, 3.3, 36.35], [-2.01, 0.61, 36.34], [-6.06, 4.81, 34.75], [-3.3, 1.96, 34.85], [-4.71, 0.84, 33.27], [-1.9, 3.08, 33.25], [-3.3, 4.82, 33.04], [-0.54, 1.96, 53.54], [-12.94, 0.23, 53.49], [-15.64, 3.7, 53.49], [-14.3, 1.96, 52.01], [-0.55, 4.82, 51.92], [-12.83, 3.48, 50.4], [-15.76, 0.44, 50.4], [-14.29, 4.82, 49.08], [-11.54, 1.96, 49.11], [-15.58, 3.28, 47.77], [-13.01, 0.64, 47.77], [-0.55, 4.82, 46.23], [-14.29, 1.96, 46.24], [-15.57, 0.64, 44.69], [-13.02, 3.28, 44.69], [-0.55, 1.96, 43.36], [-14.29, 4.82, 43.39], [-12.83, 0.43, 42.05], [-15.76, 3.49, 42.05], [-14.29, 1.96, 40.51], [-0.55, 4.82, 40.52], [-12.82, 3.5, 38.98], [-15.77, 0.42, 38.97], [-14.29, 4.82, 37.64], [-11.54, 1.96, 37.68], [-15.58, 3.31, 36.34], [-13.01, 0.63, 36.35], [-0.53, 4.82, 34.72], [-14.28, 1.98, 34.84], [-15.68, 0.85, 33.27], [-12.91, 3.15, 33.27], [-14.37, 4.8, 32.67]], "largest_force_eV_per_A": 0.026}, "notes_on_the_results": {"known_limit": "Our DFT code often warns that a k-mesh, which is shifted off Γ, lacks the crystal's symmetry. For 107 bulk crystals with that warning, the HSE06 gaps were within 0.1 eV of VASP's. Its effect on the slabs is untested. ", "warnings": ["Cu₂CdGeSe₄'s bare levels, and so the dipole, are those of its partly filled plane, and may be far from a real surface's. So may the line-up, where the crystals hardly bond.", "Alone, the slab of Cu₂CdGeSe₄ has rearranged, moving an atom of Cu by 1.2 Å, much as in the joined cell. Its bare levels are that slab's, and the work is measured against it."]}, "run_times": ["structure search with the learned potential PET-MAD and D3 (216 atoms): 425 s on 16 vCPUs (AMD EPYC).", "r²SCAN+rVV10 potentials and edges of a bulk crystal in our DFT code, 2 runs (6 to 8 atoms): 6 to 15 s each on 16 vCPUs (AMD EPYC).", "HSE06 band edges of a bulk crystal in our DFT code, 2 runs (6 to 8 atoms): 15 to 19 s each on 16 vCPUs (AMD EPYC).", "r²SCAN+rVV10 relaxation of a slab in our DFT code (216 atoms): 2,056 s on 60 vCPUs (Intel Xeon).", "r²SCAN+rVV10 single point of a slab in our DFT code (216 atoms): 430 s on 60 vCPUs (Intel Xeon).", "r²SCAN+rVV10 relaxation of a slab in our DFT code, 2 runs (96 to 120 atoms): 223 to 305 s each on 16 vCPUs (AMD EPYC).", "r²SCAN+rVV10 single point of a slab in our DFT code, 2 runs (96 to 120 atoms): 137 to 147 s each on 16 vCPUs (AMD EPYC)."]}